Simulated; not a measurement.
{"series": "Selective deposition: Hf(NMe₂)₄ [tetrakis(dimethylamido)hafnium] on a layer of AcOH [acetic acid] on each surface", "what_changes": "the surface", "about": "These values are gathered from the members' own records, and the series may have further members that aren't given here. A pair of members is compared in the methods that have both. The methods disagree on it if two put it in opposite orders, each by more than any stated margin, and it's otherwise too close to tell if one is within that margin. Signs are counted likewise. A percentage is null where the mean size is within the margin. Agreement between methods doesn't show that they're right.", "quantities": [{"quantity": "the whole precursor's adsorption energy on the full layer, in eV", "methods_and_checks": ["Plane-wave PAW DFT on slabs in the DFT code. Learned potentials proposed the structures, r²SCAN+rVV10 converged them, and any other method is a single point on those. Energies have no zero-point terms. Each member has the fastest of its searched reactions, by transition-state theory at 250 °C and 10 Pa, so the sort can change along the series. A product can fall back until its by-product leaves, or until a further step uses it up, which is assumed to take a second. An H atom that splits off an arriving molecule on a metal is assumed not to return. The layer is one packing in a small periodic cell, on an ideal slab, and a missing molecule repeats in every cell. A real layer has a range of gaps, and boundaries and dirt, and can spread aside to make room. A co-reactant can also change it, as by hydrolysing a silane's remaining ligands. So these numbers don't say whether a real film grows. No barrier in a layer has been checked against a measurement. Forty cases on layers were searched again, from another seed and with twice the effort. In r²SCAN+rVV10, 76 bound states moved by 0.06 eV on average (5% of the binding), and three were lower by 0.2 to 0.9 eV. 126 reactions' tops moved by 0.15 eV (13% of their mean distance from the gas's level): 12 were lower by 0.2 to 1.3 eV, and 14 higher by 0.2 to 1.0. So the fastest rate at 250 °C moved over a hundredfold on 17 of 75 faces. Both searches share their potentials and their rules for sites, and can miss the same path. These are calculated steps on ideal slabs, and no forecast of whether or where a film grows, even where the methods agree. A rule that we built on such steps called 22 of 50 published cases of selective deposition rightly (44%), where always saying “no selectivity” gets 25."], "members": [{"member": "Cu₂O(100) with 5.6 bridging OH per nm² (a model of copper's native oxide)", "r²SCAN+rVV10": -0.59, "optB88-vdW": -0.62, "HSE06-D3(BJ)": -0.33}, {"member": "a disordered RuO₂ layer on Ru(0001), with 3.8 OH per nm² (a model of ruthenium's native oxide)", "r²SCAN+rVV10": -1.44, "rev-vdW-DF2": -1.0, "optB88-vdW": -1.46}, {"member": "amorphous Al₂O₃ with 7.2 OH per nm²", "r²SCAN+rVV10": -1.01, "rev-vdW-DF2": -0.82, "optB88-vdW": -1.24, "HSE06-D3(BJ)": -0.92, "ωB97M-V": -1.14}, {"member": "amorphous HfO₂ with 6.7 OH per nm²", "r²SCAN+rVV10": -1.04, "rev-vdW-DF2": -0.87, "optB88-vdW": -1.19, "HSE06-D3(BJ)": -1.01, "ωB97M-V": -1.14}, {"member": "amorphous MoO₃ with 4.1 OH per nm² (a model of molybdenum's native oxide)", "rev-vdW-DF2": -1.08, "optB88-vdW": -1.5, "HSE06-D3(BJ)": -1.63}, {"member": "amorphous SiO₂ with 4.1 OH per nm²", "r²SCAN+rVV10": -1.08, "rev-vdW-DF2": -0.83, "optB88-vdW": -1.27, "ωB97M-V": -1.18}, {"member": "amorphous Si₃N₄ with 4.3 NH₂ and 4.3 NH per nm²", "r²SCAN+rVV10": -0.87, "rev-vdW-DF2": -0.7, "optB88-vdW": -1.09, "HSE06-D3(BJ)": -0.83, "ωB97M-V": -0.98}, {"member": "amorphous Ta₂O₅ with 4.7 OH per nm²", "r²SCAN+rVV10": -1.2, "rev-vdW-DF2": -0.92, "optB88-vdW": -1.41, "HSE06-D3(BJ)": -1.19}, {"member": "amorphous TiO₂ with 4.1 OH per nm²", "r²SCAN+rVV10": -0.95, "rev-vdW-DF2": -0.78, "optB88-vdW": -1.2, "HSE06-D3(BJ)": -1.0}, {"member": "amorphous WO₃ with 4.1 OH per nm² (a model of tungsten's native oxide)", "r²SCAN+rVV10": -1.69, "rev-vdW-DF2": -1.37, "optB88-vdW": -1.88, "HSE06-D3(BJ)": -1.32}, {"member": "bare C54-TiSi₂(001)", "r²SCAN+rVV10": -1.02, "rev-vdW-DF2": -0.9, "optB88-vdW": -1.24}, {"member": "bare Co(0001)", "r²SCAN+rVV10": -0.47, "rev-vdW-DF2": -0.56, "optB88-vdW": -0.82}, {"member": "bare Cu(111)", "r²SCAN+rVV10": -0.58, "rev-vdW-DF2": -0.46, "optB88-vdW": -0.75}, {"member": "bare Mo(110)", "r²SCAN+rVV10": -0.94, "rev-vdW-DF2": -0.76, "optB88-vdW": -1.08}, {"member": "bare Ru(0001)", "r²SCAN+rVV10": -0.59, "rev-vdW-DF2": -0.49, "optB88-vdW": -0.78}, {"member": "bare TiN(100)", "r²SCAN+rVV10": -0.57, "rev-vdW-DF2": -0.42, "optB88-vdW": -0.72}, {"member": "bare W(110)", "r²SCAN+rVV10": -0.6, "rev-vdW-DF2": -0.51, "optB88-vdW": -0.77}, {"member": "bare cubic TaN(100), distorted", "note": "Our TaN(100) has only three planes, which may be too few. ", "r²SCAN+rVV10": -0.61, "rev-vdW-DF2": -0.39, "optB88-vdW": -0.73}, {"member": "hydroxylated monoclinic ZrO₂(-111), with 4.5 bridging OH per nm²", "r²SCAN+rVV10": -0.88, "rev-vdW-DF2": -0.64, "optB88-vdW": -1.08, "HSE06-D3(BJ)": -0.91, "ωB97M-V": -1.07}, {"member": "methylated amorphous SiO₂ (a model of SiOCH), with 2.8 Si–CH₃ and 1.4 OH per nm²", "r²SCAN+rVV10": -0.8, "rev-vdW-DF2": -0.71, "optB88-vdW": -1.09, "HSE06-D3(BJ)": -0.93, "ωB97M-V": -0.9}, {"member": "wurtzite CoO(0001) with 5.7 bridging OH per nm² (a model of cobalt's native oxide)", "note": "On the cobalt oxide, rev-vdW-DF2 and optB88-vdW nearly close the slab's gap (to 0.1 and 0.2 eV, against 0.9 in r²SCAN+rVV10 and 2.6 in HSE06-D3(BJ)), so their values there deserve less trust. For two layers' loss by heat they put the products 0.4 to 1.1 eV (18 to 36%) below r²SCAN+rVV10's, where HSE06-D3(BJ) put them 0.3 eV above.", "r²SCAN+rVV10": -0.58, "rev-vdW-DF2": -0.4, "optB88-vdW": -0.74, "HSE06-D3(BJ)": -0.53}]}, {"quantity": "the energy of the fastest reaction's top on the full layer, from the reactants, in eV"}, {"quantity": "the whole precursor's adsorption energy on the layer with one molecule missing, in eV", "methods_and_checks": ["Plane-wave PAW DFT on slabs in the DFT code. Learned potentials proposed the structures, r²SCAN+rVV10 converged them, and any other method is a single point on those. Energies have no zero-point terms. Each member has the fastest of its searched reactions, by transition-state theory at 250 °C and 10 Pa, so the sort can change along the series. A product can fall back until its by-product leaves, or until a further step uses it up, which is assumed to take a second. An H atom that splits off an arriving molecule on a metal is assumed not to return. The layer is one packing in a small periodic cell, on an ideal slab, and a missing molecule repeats in every cell. A real layer has a range of gaps, and boundaries and dirt, and can spread aside to make room. A co-reactant can also change it, as by hydrolysing a silane's remaining ligands. So these numbers don't say whether a real film grows. No barrier in a layer has been checked against a measurement. Forty cases on layers were searched again, from another seed and with twice the effort. In r²SCAN+rVV10, 76 bound states moved by 0.06 eV on average (5% of the binding), and three were lower by 0.2 to 0.9 eV. 126 reactions' tops moved by 0.15 eV (13% of their mean distance from the gas's level): 12 were lower by 0.2 to 1.3 eV, and 14 higher by 0.2 to 1.0. So the fastest rate at 250 °C moved over a hundredfold on 17 of 75 faces. Both searches share their potentials and their rules for sites, and can miss the same path. These are calculated steps on ideal slabs, and no forecast of whether or where a film grows, even where the methods agree. A rule that we built on such steps called 22 of 50 published cases of selective deposition rightly (44%), where always saying “no selectivity” gets 25."], "members": [{"member": "Cu₂O(100) with 5.6 bridging OH per nm² (a model of copper's native oxide)", "r²SCAN+rVV10": -0.96, "rev-vdW-DF2": -0.39, "optB88-vdW": -0.79, "HSE06-D3(BJ)": -0.3}, {"member": "a disordered RuO₂ layer on Ru(0001), with 3.8 OH per nm² (a model of ruthenium's native oxide)", "note": "The full layer's own pose binds less well without the missing molecule.", "r²SCAN+rVV10": -1.11, "rev-vdW-DF2": -0.89, "optB88-vdW": -1.3}, {"member": "amorphous Al₂O₃ with 7.2 OH per nm²", "r²SCAN+rVV10": -1.06, "rev-vdW-DF2": -0.88, "optB88-vdW": -1.21, "HSE06-D3(BJ)": -1.01, "ωB97M-V": -1.1}, {"member": "amorphous HfO₂ with 6.7 OH per nm²", "r²SCAN+rVV10": -1.18, "rev-vdW-DF2": -0.78, "optB88-vdW": -1.27, "HSE06-D3(BJ)": -1.03, "ωB97M-V": -1.39}, {"member": "amorphous MoO₃ with 4.1 OH per nm² (a model of molybdenum's native oxide)", "r²SCAN+rVV10": -1.85, "rev-vdW-DF2": -1.33, "optB88-vdW": -1.78, "HSE06-D3(BJ)": -1.86}, {"member": "amorphous SiO₂ with 4.1 OH per nm²", "r²SCAN+rVV10": -1.01, "rev-vdW-DF2": -0.78, "optB88-vdW": -1.18, "HSE06-D3(BJ)": -0.89, "ωB97M-V": -1.08}, {"member": "amorphous Si₃N₄ with 4.3 NH₂ and 4.3 NH per nm²", "r²SCAN+rVV10": -1.15, "rev-vdW-DF2": -0.94, "optB88-vdW": -1.29, "HSE06-D3(BJ)": -1.07, "ωB97M-V": -1.25}, {"member": "amorphous Ta₂O₅ with 4.7 OH per nm²", "r²SCAN+rVV10": -1.53, "rev-vdW-DF2": -1.24, "optB88-vdW": -1.72, "HSE06-D3(BJ)": -1.52}, {"member": "amorphous TiO₂ with 4.1 OH per nm²", "r²SCAN+rVV10": -1.03, "rev-vdW-DF2": -0.83, "optB88-vdW": -1.22, "HSE06-D3(BJ)": -1.13}, {"member": "amorphous WO₃ with 4.1 OH per nm² (a model of tungsten's native oxide)", "r²SCAN+rVV10": -1.6, "rev-vdW-DF2": -1.27, "optB88-vdW": -1.7, "HSE06-D3(BJ)": -1.45}, {"member": "bare C54-TiSi₂(001)", "r²SCAN+rVV10": -2.31, "rev-vdW-DF2": -1.96, "optB88-vdW": -2.25}, {"member": "bare Co(0001)", "r²SCAN+rVV10": -0.61, "rev-vdW-DF2": -0.73, "optB88-vdW": -0.99}, {"member": "bare Cu(111)", "r²SCAN+rVV10": -0.89, "rev-vdW-DF2": -0.59, "optB88-vdW": -0.98}, {"member": "bare Mo(110)", "r²SCAN+rVV10": -1.76, "rev-vdW-DF2": -1.28, "optB88-vdW": -1.66}, {"member": "bare Ru(0001)", "r²SCAN+rVV10": -0.62, "rev-vdW-DF2": -0.51, "optB88-vdW": -0.79}, {"member": "bare TiN(100)", "r²SCAN+rVV10": -1.22, "optB88-vdW": -1.41}, {"member": "bare W(110)", "r²SCAN+rVV10": -0.54, "rev-vdW-DF2": -0.44, "optB88-vdW": -0.7}, {"member": "bare cubic TaN(100), distorted", "note": "Our TaN(100) has only three planes, which may be too few. ", "r²SCAN+rVV10": -1.16, "rev-vdW-DF2": -0.87, "optB88-vdW": -1.27}, {"member": "hydroxylated monoclinic ZrO₂(-111), with 4.5 bridging OH per nm²", "r²SCAN+rVV10": -1.09, "rev-vdW-DF2": -0.78, "optB88-vdW": -1.24, "HSE06-D3(BJ)": -1.08, "ωB97M-V": -1.17}, {"member": "wurtzite CoO(0001) with 5.7 bridging OH per nm² (a model of cobalt's native oxide)", "note": "On the cobalt oxide, rev-vdW-DF2 and optB88-vdW nearly close the slab's gap (to 0.1 and 0.2 eV, against 0.9 in r²SCAN+rVV10 and 2.6 in HSE06-D3(BJ)), so their values there deserve less trust. For two layers' loss by heat they put the products 0.4 to 1.1 eV (18 to 36%) below r²SCAN+rVV10's, where HSE06-D3(BJ) put them 0.3 eV above.", "r²SCAN+rVV10": -0.83, "rev-vdW-DF2": -0.7, "optB88-vdW": -1.06, "HSE06-D3(BJ)": -0.84}]}, {"quantity": "the energy of the fastest reaction's top on the layer with one molecule missing, from the reactants, in eV"}]}